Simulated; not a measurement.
{"property": "local vibrational modes of a defect", "host": "α-Al₂O₃", "formula": "Al2O3", "defect": "an interstitial O paired with an interstitial O", "symbol": "O_i–O_i", "charge": "0", "space_group_of_the_host": "R-3c", "series": ["Local modes of an interstitial O paired with another defect, in α-Al₂O₃", "Local modes of O_i–O_i in α-Al₂O₃, by charge", "Local modes of O_i–O_i(0) across hosts"], "method": "Every value is calculated by DFT, and not measured, in the plane-wave PAW program VASP 6.6.1, and is in the meta-GGA r²SCAN unless it's under another method's name. The cell has 80 sites, on the lattice of r²SCAN in our DFT code, with one mean-value k-point, a cutoff of 500 eV and the PAW files Al and O_GW_new. Each run began with a rough one in PBEsol. The form and spin that it starts from were the lowest at this charge in HSE06, in a search of many sites, shapes and spins in our DFT code, on an earlier build, in which this charge is stable for some Fermi levels. That leaves out states whose carrier spreads into the host's bands. Such a search misses a lower form in about 4% of cases. r²SCAN relaxed that start, and moved each light atom (O#2 and O#1) by ±0.02 Å along three axes. The other force constants began as the perfect supercell's in r²SCAN, with guessed springs for new bonds. Those that a local mode needs were then calculated, by further moves along it, until at least 95% of it lay along calculated moves. That analysis is by our own code. To compare methods, the screened hybrid HSE06 and the GGAs PBEsol and RPBE were each set to relax the defect in that cell, and to move it there along the highest of those modes, up to three (only the highest of a degenerate set), allowing for a small change in their shape. All keep that one lattice. Each method's own would change its values. There is no dispersion term, spin–orbit coupling, temperature or zero-point expansion of the lattice.", "lab_check": "For modes of heavier atoms, r²SCAN passed a check against 45 measured lines in semiconductors, with none in an oxide. It found no mode for one. Its harmonic values of the rest were 2.0% off on average and 9% at worst, and its changes between defects in one host were 8% off, with the right sign in 269 of the 270 that were over 3%. HSE06 was about 2% off, and PBEsol and RPBE 3 to 4% too low. Over both H and heavier atoms, 45 isotope shifts were 4.6% off. Most of the measured lines were read in abstracts, reviews and tables, and no mode in a gap of the host's bands was among them.", "known_error": "In 95 defects in oxides, nitrides and other crystals with wide gaps, a cell of about twice this size changed local modes by 0.5% on average and 2.6% at most, but for one that relaxed otherwise. A 2×2×2 k-mesh changed those of about 120 defects by 0.2% on average and 3% at most. Harder PAW files at 950 eV changed 115 defects' modes by 0.5% on average and 7% at most. Moving every atom changed three defects' by at most 0.2%. A mode near a band's edge can count as local in one cell and not in another, and one can be missed if it's weakly localised, above all in a gap, or if it lies mostly on a displaced neighbour. Under 1,000 cm⁻¹ HSE06's values, which come from its forces, are now and then rough. ", "definitions": "A local mode here lies outside the perfect crystal's phonon bands (over 1% above their top, or in a gap and 2.5% clear of them), and has at least 30% of its kinetic energy on the light atoms and their neighbours. The defect's other atoms may have modes of their own, which are given apart, and only where they were calculated and lie over 2% above the bands. The point group is that of the atoms within about 3 Å of the defect, to 0.05 Å. Modes that it makes degenerate are given as one, at their mean, since the cell's shape and its k-points can split them, and can lower the point group too. Wavenumbers are harmonic unless they're called anharmonic, and are for each element's commonest isotope. Whether a mode shows in infrared absorption or Raman scattering isn't calculated. A light atom's force constants and own wavenumbers are with every other atom held, along its three principal axes, and aren't lines of a spectrum. Its quartiles are those of the wavenumbers among which its kinetic energy along that axis is shared once all atoms move. Inside the host's bands these are rough, since they rest mostly on the perfect crystal's force constants, and are no sharp lines. A small v is a vacancy.", "notes": ["In the search r²SCAN preferred a somewhat different structure, so in r²SCAN this one may be metastable.", "RPBE has no values, as by our test it relaxed to another structure, or put the unpaired electrons elsewhere."], "structure_in_r²SCAN": {"shape": "One O lies 0.71 Å from a 4-fold site of O, with 1 O at 1.37 Å and 2 Al at 1.75 to 1.81 Å. One O lies 0.71 Å from a 4-fold site of O, with 1 O at 1.37 Å and 2 Al at 1.75 to 1.81 Å. Those two atoms are 3.17 Å apart. Of the host's other atoms, these have drawn apart: Al–O from 1.97 to 2.64 Å, O–Al from 1.86 to 2.62 Å, Al–O from 1.97 to 2.64 Å and Al–O from 1.86 to 2.62 Å.", "point_group": "C2", "atoms_Å": {"O#1": "0.000 0.000 0.000", "O#2": "2.468 1.431 -1.374", "O#3": "0.185 0.285 -1.327", "O#4": "2.137 1.408 -0.045", "Al#5": "4.193 1.461 -1.666", "Al#6": "-0.893 -1.475 0.293", "Al#7": "1.569 -0.009 0.898", "Al#8": "1.694 0.063 -2.271", "Al#9": "-0.857 1.627 -1.671", "Al#10": "1.489 2.980 0.298"}, "largest_force_left_eV/Å": 0.005}, "electrons_in_r²SCAN": {"net_spin_μB": 0, "least_gap_within_one_spin_at_the_k_point_eV": 6.94, "energies_of_other_net_spins_above_it_unrelaxed_eV": {"2 μB": 6.06}}, "top_of_the_host's_phonon_bands_in_r²SCAN": "877 cm⁻¹, from the force constants of a perfect cell of 190 sites. Those lack the long-range field of the longest longitudinal optical waves, which may lie higher, or in a gap. Without that field a gap among the optical bands can also close, and a mode in it then isn't listed.", "local_modes": [{"r²SCAN_wavenumber_cm⁻¹": 1268, "degeneracy": 1, "lies": "45% above the host's phonon bands", "shares_of_its_kinetic_energy": {"O#2": 0.31, "O#4": 0.3, "O#1": 0.18, "O#3": 0.18}, "moves_for_a_longest_of_1": {"O#1": "0.08 0.26 -0.72", "O#2": "0.34 -0.08 -0.94", "O#3": "-0.11 -0.19 0.72", "O#4": "-0.29 0.00 0.94", "Al#5": "-0.08 0.00 -0.01", "Al#6": "-0.03 -0.05 0.00", "Al#7": "0.05 0.07 -0.02", "Al#8": "0.08 0.02 -0.02", "Al#10": "0.01 -0.05 0.01"}, "changes_of_bonds_with_those_moves": {"O#2–O#4": 1.97, "O#2–Al#5": -0.57, "O#2–Al#8": -0.42, "O#1–O#3": -1.51, "O#1–Al#6": 0.44, "O#1–Al#7": 0.32}, "direction_of_O#2's_move": "21° from the c axis", "isotopes_in_r²SCAN": [{"change": "¹⁸O in place of ¹⁶O at O#2 and O#1", "wavenumber_cm⁻¹": 1233, "shift_cm⁻¹": -34.9}], "by_method_cm⁻¹": {"r²SCAN": 1268, "HSE06": 1362, "PBEsol": 1223}, "methods'_range_as_%_of_their_mean": 10.8}, {"r²SCAN_wavenumber_cm⁻¹": 1267, "degeneracy": 1, "lies": "44% above the host's phonon bands", "motion": "It's shared by O#1 and O#2.", "shares_of_its_kinetic_energy": {"O#1": 0.32, "O#3": 0.3, "O#2": 0.19, "O#4": 0.18}, "moves_for_a_longest_of_1": {"O#1": "-0.10 -0.34 0.93", "O#2": "0.26 -0.06 -0.72", "O#3": "0.13 0.25 -0.93", "O#4": "-0.22 0.01 0.72", "Al#5": "-0.06 0.00 0.00", "Al#6": "0.04 0.07 0.01", "Al#7": "-0.03 0.04 -0.02", "Al#8": "-0.05 0.04 0.03", "Al#9": "0.04 -0.04 -0.02"}, "changes_of_bonds_with_those_moves": {"O#2–O#4": 1.51, "O#2–Al#5": -0.44, "O#2–Al#8": -0.32, "O#1–O#3": 1.96, "O#1–Al#6": -0.58, "O#1–Al#7": -0.41}, "direction_of_O#1's_move": "21° from the c axis", "isotopes_in_r²SCAN": [{"change": "¹⁸O in place of ¹⁶O at O#2 and O#1", "wavenumber_cm⁻¹": 1232, "shift_cm⁻¹": -35.4}], "by_method_cm⁻¹": {"r²SCAN": 1267, "HSE06": 1361, "PBEsol": 1224}, "methods'_range_as_%_of_their_mean": 10.7}, {"r²SCAN_wavenumber_cm⁻¹": 932, "degeneracy": 1, "lies": "6% above the host's phonon bands", "motion": "It's mostly a motion of other atoms, with under a tenth of its kinetic energy on O#2 and O#1.", "shares_of_its_kinetic_energy": {"O#3": 0.17, "O#4": 0.14, "Al#9": 0.13, "Al#10": 0.12, "Al#5": 0.03, "Al#6": 0.02}, "moves_for_a_longest_of_1": {"O#1": "0.21 0.12 0.12", "O#2": "-0.24 -0.12 -0.11", "O#3": "0.80 -0.60 -0.02", "O#4": "0.11 -0.92 0.03", "Al#5": "0.29 0.03 -0.10", "Al#6": "-0.16 -0.22 0.09", "Al#7": "0.02 0.07 0.03", "Al#8": "-0.08 0.01 -0.03", "Al#9": "-0.38 0.52 -0.20", "Al#10": "-0.25 0.56 0.19"}, "changes_of_bonds_with_those_moves": {"O#2–Al#5": 0.51, "O#2–Al#8": -0.21, "O#1–Al#6": 0.47, "O#1–Al#7": -0.21}, "isotopes_in_r²SCAN": [{"change": "¹⁸O in place of ¹⁶O at O#2 and O#1", "wavenumber_cm⁻¹": 931, "shift_cm⁻¹": -1.1}], "by_method_cm⁻¹": {"r²SCAN": 932, "HSE06": 930, "PBEsol": 902}, "methods'_range_as_%_of_their_mean": 3.2}, {"r²SCAN_wavenumber_cm⁻¹": 916, "degeneracy": 1, "lies": "4% above the host's phonon bands, but so near them that the longest longitudinal optical waves, which the cell lacks, may reach it", "motion": "It's mostly a motion of other atoms, with under a tenth of its kinetic energy on O#2 and O#1.", "shares_of_its_kinetic_energy": {"O#4": 0.23, "O#3": 0.23, "Al#10": 0.12, "Al#9": 0.11, "O#1": 0.03, "O#2": 0.02}, "moves_for_a_longest_of_1": {"O#1": "0.20 0.25 -0.05", "O#2": "0.29 0.04 -0.06", "O#3": "-0.75 0.64 -0.16", "O#4": "0.18 -0.97 -0.16", "Al#5": "-0.17 -0.01 0.03", "Al#6": "-0.11 -0.17 0.04", "Al#7": "0.07 0.16 -0.07", "Al#8": "0.18 -0.02 -0.08", "Al#9": "0.31 -0.40 0.16", "Al#10": "-0.19 0.49 0.17"}, "changes_of_bonds_with_those_moves": {"O#2–Al#5": -0.46, "O#1–Al#6": 0.53, "O#1–Al#7": -0.12}, "isotopes_in_r²SCAN": [{"change": "¹⁸O in place of ¹⁶O at O#2 and O#1", "wavenumber_cm⁻¹": 914, "shift_cm⁻¹": -1.8}]}], "modes_above_the_bands_on_the_defect's_other_atoms": [{"r²SCAN_wavenumber_cm⁻¹": 895, "atom_with_the_largest_share": "O (21%), 2.2 Å from the nearest light atom, with Al at 1.79 Å, Al at 1.81 Å, Al at 1.91 Å and Al at 2.05 Å"}], "light_atoms_in_r²SCAN": [{"atom": "O#2", "neighbours_Å": {"O#4": 1.37, "Al#5": 1.749, "Al#8": 1.81}, "principal_axes": [{"axis": "-0.43 0.07 0.90", "force_constant_eV/Å²": 56.6, "own_wavenumber_cm⁻¹": 981, "quartiles_cm⁻¹": [500, 920, 1270]}, {"axis": "-0.83 -0.43 -0.36", "force_constant_eV/Å²": 27.9, "own_wavenumber_cm⁻¹": 689, "quartiles_cm⁻¹": [450, 750, 810]}, {"axis": "-0.36 0.90 -0.24", "force_constant_eV/Å²": 6.73, "own_wavenumber_cm⁻¹": 338, "quartiles_cm⁻¹": [220, 230, 320]}]}, {"atom": "O#1", "neighbours_Å": {"O#3": 1.37, "Al#6": 1.749, "Al#7": 1.808}, "principal_axes": [{"axis": "-0.16 -0.41 0.90", "force_constant_eV/Å²": 56.6, "own_wavenumber_cm⁻¹": 981, "quartiles_cm⁻¹": [510, 920, 1270]}, {"axis": "0.79 0.50 0.37", "force_constant_eV/Å²": 28.0, "own_wavenumber_cm⁻¹": 690, "quartiles_cm⁻¹": [450, 750, 820]}, {"axis": "0.60 -0.76 -0.24", "force_constant_eV/Å²": 6.65, "own_wavenumber_cm⁻¹": 336, "quartiles_cm⁻¹": [210, 230, 320]}]}], "bonds_by_method_Å": {"O#2–O#4": {"r²SCAN": 1.37, "HSE06": 1.346, "PBEsol": 1.377}, "O#1–O#3": {"r²SCAN": 1.37, "HSE06": 1.346, "PBEsol": 1.376}}, "host_crystal": {"primitive_cell_Å": ["-4.7596 0.0000 0.0000", "2.3798 -4.1219 0.0000", "-2.3798 1.3740 4.3321"], "supercell_matrices": {"80 sites": [[-2, -2, 0], [-2, 0, 0], [0, 0, -2]]}}, "run_times": ["r²SCAN relaxation, force constants and local modes, in VASP, in the small cell (82 atoms): 6,672 s on 16 vCPUs (AMD EPYC).", "HSE06 relaxation and displacements, in VASP, in the small cell (82 atoms): 2,501 s on 16 vCPUs (AMD EPYC).", "PBEsol relaxation and displacements, in VASP, in the small cell (82 atoms): 535 s on 16 vCPUs (AMD EPYC).", "RPBE relaxation and displacements, in VASP, in the small cell (82 atoms): 588 s on 16 vCPUs (AMD EPYC).", "r²SCAN single point at another spin, in VASP, in the small cell (82 atoms): 116 s on 16 vCPUs (Intel Xeon)."]}